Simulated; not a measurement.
{"series": "Pairs of La on a site of Al with a defect between the sites in α-Al2O3, at the charge +1", "what_changes": "the partner", "about": "These values are gathered from the members' own records, and the series may have further members that aren't given here. A pair of members is compared in the methods that have both. The methods disagree on it if two put it in opposite orders, each by more than any stated margin, and it's otherwise too close to tell if one is within that margin. Signs are counted likewise. A percentage is null where the mean size is within the margin. Agreement between methods doesn't show that they're right.", "quantities": [{"quantity": "the relaxation volume with the Fermi level tied to the conduction band's edge, in Å³", "methods_and_checks": ["Plane-wave PAW DFT, from supercells' stresses, with each method on its own lattice. Against measurements, and as a share of their mean size, HSE06 missed the volumes of 12 dopants in Si, Ge, GaAs and diamond by 20% on average, the pressure shifts of 16 levels in Si, Ge, GaAs and InP by 19%, and the traceless dipoles of 6 defects in Si and diamond by 26%, with every clear sign right. Most of those levels' shifts are largely the band's own. No other host was checked, and so no oxide or nitride."], "members": [{"member": "an interstitial Cu", "HSE06": 36.6, "DD-r²SCAN": 36.1, "r²SCAN": 37.0}, {"member": "an interstitial H", "HSE06": 29.1, "DD-r²SCAN": 28.9, "r²SCAN": 29.3}, {"member": "an interstitial O", "HSE06": 35.2, "DD-r²SCAN": 34.9, "r²SCAN": 35.3}], "agreement": {"margin": 0.7, "all methods": {"on_each_member's_sign": {"agree": 3, "disagree": 0}, "on_each_pair's_order": {"agree": 3, "disagree": 0}}, "DD-r²SCAN against HSE06": {"on_each_member's_sign": {"agree": 3, "disagree": 0}, "on_each_pair's_order": {"agree": 3, "disagree": 0}, "mean_difference": -0.333, "mean_absolute_difference_as_percent_of_the_mean_size": 1.0, "mean_absolute_difference_in_changes_between_members_as_percent_of_their_mean_size": 4.0}, "r²SCAN against HSE06": {"on_each_member's_sign": {"agree": 3, "disagree": 0}, "on_each_pair's_order": {"agree": 3, "disagree": 0}, "mean_difference": 0.233, "mean_absolute_difference_as_percent_of_the_mean_size": 0.7, "mean_absolute_difference_in_changes_between_members_as_percent_of_their_mean_size": 4.0}}}]}